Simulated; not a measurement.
{"formula": "TlBaNbS4", "space_group": "Pnma", "property": "orbital make-up of the electronic states", "method": {"name": "r²SCAN+rVV10, with Löwdin's projections of the states", "program": "our DFT code", "known_error": "In our tests on 61 crystals, our DFT code and VASP agreed within 0.05 eV on a centre and 1 point on a share nine times in ten, but another choice of orbitals often changes a share by 10 to 60% of itself, and typically moves a centre by 0.1 eV, or by 0.3 for an early metal's d and 0.7 for a metal's p."}, "notes": ["Our DFT code projects the states on free atoms' orbitals, made orthogonal by Löwdin's method, and our own script averages over energy, so counts and shares are approximate.", "A shell's centre is the mean energy of the middle 80% of its filled states, over all its element's atoms, and its marks are the means around their 10% and 90% points. Its count includes its share of the bonds, so a formally empty shell has one too.", "Energies are from the valence-band top, and states are counted down to −17 eV. A shell may have gaps between its marks, so its centre is a mean and needn't be a level. Weight in a distant band can pull a mark far out, and the centre too.", "The shares of the highest filled and the lowest empty state are means over any states that are degenerate with them. Those within 0.3 eV can differ, since a flatter band nearby can outweigh that state.", "The rest of the states lies in shells that aren't named, such as most elements' outer s, or in no orbital, as between the atoms. Most metals' empty p shells aren't projected on, so their neighbours' counts and shares take in part of that weight.", "The empty d shell of Ba is projected on for the shares, and not for the counts.", "The d shell of Ba is wide enough to take in part of the neighbours' states, so its weight in the filled states can be too high.", "These states are calculated without spin–orbit coupling, which would split Ba 5p and Tl 6p.", "The remaining notes are on the crystal's structure and ground state.", "The gap in r²SCAN+rVV10 is typically 20 to 30% too narrow, by our tests."], "values": {"filled_shells": {"Tl 6s": {"electrons_per_atom": 1.9, "centre_eV": -3.9, "lower_mark_eV": -4.9, "upper_mark_eV": -0.9}, "Tl 6p": {"electrons_per_atom": 0.8, "centre_eV": null, "lower_mark_eV": null, "upper_mark_eV": -1.1}, "Ba 5p": {"electrons_per_atom": 6.0, "centre_eV": -11.97, "lower_mark_eV": -12.7, "upper_mark_eV": -11.0}, "Nb 4d": {"electrons_per_atom": 3.9, "centre_eV": null, "lower_mark_eV": null, "upper_mark_eV": -1.6}, "S 3p": {"electrons_per_atom": 4.7, "centre_eV": -1.75, "lower_mark_eV": -3.1, "upper_mark_eV": -0.5}}, "shares_within_0.3_eV_of_the_valence_band_top_percent": {"S 3p": 95, "Nb 4d": 1, "Ba 5d": 1, "Tl 6s": 1, "the rest": 2}, "shares_within_0.3_eV_of_the_conduction_band_bottom_percent": {"Nb 4d": 56, "S 3p": 22, "Tl 6p": 9, "Ba 5d": 6, "the rest": 7}, "shares_of_the_highest_filled_state_percent": {"S 3p": 98, "Nb 4d": 1, "the rest": 1}, "shares_of_the_lowest_empty_state_percent": {"Nb 4d": 59, "S 3p": 18, "Tl 6p": 9, "Ba 5d": 4, "the rest": 10}}, "structure": {"cell": {"a": 9.243, "b": 6.935, "c": 12.459}, "sites": [["Tl", "4c", 0.1362, 0.25, 0.0706], ["Ba", "4c", 0.4739, 0.25, 0.8244], ["Nb", "4c", 0.2325, 0.25, 0.4241], ["S", "4c", 0.301, 0.25, 0.5992], ["S", "4c", 0.4865, 0.25, 0.0886], ["S", "8d", 0.1728, 0.0142, 0.8455]], "relaxed_in": "r²SCAN+rVV10", "starting_structure": "a guess, made by putting other elements into another crystal's structure, and relaxing or resizing it with learned potentials"}, "ground_state": {"method": "r²SCAN+rVV10", "program": "our DFT code", "energy_above_hull_meV_per_atom": 0, "magnetic_order": "none"}, "notes_on_the_results": {"notes": ["Part of Tl 6p lies far down, among the s bands, which pull its lower mark down to −12.0 eV, and can pull its centre too, which comes out at −3.78 eV, so neither is given as a value.", "Part of Nb 4d lies far down, among the s bands, which pull its lower mark down to −8.5 eV, and can pull its centre too, which comes out at −2.76 eV, so neither is given as a value.", "The highest energy at which Ba 5p holds most of the states is −11.95 eV, with no empty range between that and the next filled states."]}, "run_times": {"this_property": ["Our DFT code, r²SCAN+rVV10 single point with density of states, 2 runs (28 atoms, 36 k-points, 240-point k-mesh for the density of states): 1.9 to 2.1 min each on 16 vCPUs (Intel Xeon).", "Of these, the runs added for the analysis of the shells (methods run: r²SCAN+rVV10) used 30 vCPU-minutes.", "Of these, the runs added for the analysis of the band edges (methods run: r²SCAN+rVV10) used 33 vCPU-minutes.", "A calculation may also rest on runs that weren't added for it."]}}